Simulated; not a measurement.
{"step": "RhCl2* → RhCl* + Cl*", "face": "RhAl(110)", "method": "r²SCAN+rVV10 single points in two plane-wave PAW programs, our DFT code and VASP 6.6.1 (at 600 eV, mostly on its GW or hard potentials, with real-space projectors and from a rough start in RPBE), on a saddle and the minima on its two sides, as rev-vdW-DF2 made them from a learned potential's path. They share the slab of 64 atoms, the k-mesh and the smearing. Both values are without spin, so that they can be compared. rev-vdW-DF2 found no moment at the saddle, though r²SCAN may have a lower, magnetic state. The minima needn't be the lowest states of the reactants and products, and a star marks what is adsorbed. This tests the programs, and says nothing of the functional's own error.", "bonded": {"before": "Rh to 2 Al and 2 Rh; Cl to 1 Rh (×2)", "top": "Rh to 2 Al and 2 Rh; Cl to 1 Al and 1 Rh; Cl to 1 Rh", "after": "Rh to 2 Al and 2 Rh; Cl to 1 Al and 2 Rh; Cl to 1 Rh"}, "top_above_the_minimum_before_it_eV": {"our DFT code": 0.355, "VASP": 0.354, "difference": "0.001 eV, 0.3% of their mean size"}, "top_above_the_minimum_after_it_eV": {"our DFT code": 0.062, "VASP": 0.067, "difference": "0.005 eV, of values near zero"}, "run_times": ["r²SCAN+rVV10 single point on a slab in our DFT code, with a search for lower electronic states, 3 runs (67 atoms): 75 to 186 s each on 16 vCPUs (AMD EPYC, Intel Xeon)."]}